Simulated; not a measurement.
{"series": "Mn in place of Co at the dislocations of Co", "what_changes": "the dislocation", "about": "These values are gathered from the members' own records, and the series may have further members that aren't given here. A pair of members is compared in the methods that have both. The methods disagree on it if two put it in opposite orders, each by more than any stated margin, and it's otherwise too close to tell if one is within that margin. Signs are counted likewise. A percentage is null where the mean size is within the margin. Agreement between methods doesn't show that they're right.", "quantities": [{"quantity": "the binding energy at the best place found, in eV (positive for attraction)", "methods_and_checks": ["Plane-wave PAW DFT, on periodic arrays of dislocations 1 to 4 nm apart. PBEsol relaxed the structures, or RPBE those of Fe, Co and Ni, and the other methods are single points. This kind of calculation narrowly missed its check against measurements. r²SCAN gave 9 of 13 bindings within a factor of 1.5 (median error 18%), while H in Al, N in Fe, O in Ta and Ag in Al were 36 to 70% too weak. Differences between like cases had 13 of 16 signs right, but a median error of 53%, where 50% was allowed. That covers only the hosts Al, Fe, Ni, Cu, Ag, Ta and W."], "members": [{"member": "basal ⟨a⟩ edge dislocation", "note": "Its record lists doubts."}, {"member": "prismatic ⟨a⟩ edge dislocation", "note": "Its record lists doubts.", "r²SCAN": 1.0}]}]}